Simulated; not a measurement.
{"formula": "La3PdN", "space_group": "Pnma", "property": "plasma frequency and Fermi velocity", "method": {"name": "r²SCAN", "program": "The DFT code and BoltzTraP2 26.3.1", "known_error": "In our tests on 28 metals, its plasma frequencies missed the measured ones by 13% in the median and were mostly too high, most of all in the magnets Fe and FeSn, at 1.7 and 2.6 times the measured."}, "notes": ["BoltzTraP2 interpolated the bands from 1330 irreducible k-points. The sums over the Fermi surface are at 300 K, without spin–orbit coupling. The plasma frequency is Drude's, unscreened. All electrons are taken to have one mean free path λ, which isn't calculated. Correlations that make electrons heavier are left out."], "structure": {"cell": {"a": 7.189, "b": 10.041, "c": 6.906}, "sites": [["La", "4c", 0.0348, 0.25, 0.0988], ["La", "8d", 0.1964, 0.0512, 0.6935], ["Pd", "4c", 0.4336, 0.25, 0.9713], ["N", "4a", 0, 0, 0]], "relaxed_in": "r²SCAN", "starting_structure": "a guess, made by putting other elements into another crystal's structure, and relaxing or resizing it with learned potentials"}, "values": {"plasma_frequency_eV": 2.35, "rms_fermi_velocity_1e5_m_per_s": 2.44, "resistivity_times_mean_free_path_1e-16_ohm_m2": 23.2, "lowest_plasma_frequency_eV": 2.12, "highest_plasma_frequency_eV": 2.49, "resistivity_times_mean_free_path_along_best_axis_1e-16_ohm_m2": 21.1, "resistivity_times_mean_free_path_along_worst_axis_1e-16_ohm_m2": 28.1}, "ground_state": {"method": "r²SCAN", "program": "dft", "energy_above_hull_meV_per_atom": 0, "magnetic_order": "none"}, "notes_on_the_results": {"notes": ["The plasma frequency is 2.49 eV along a, 2.44 along b and 2.12 along c, with a root mean square of 2.35. On their own k-mesh, these sums have 0.89 states per eV and atom at the Fermi level.", "The resistivity times λ is 21.1 × 10⁻¹⁶ Ω m² along b, 21.5 along a and 28.1 along c, with a harmonic mean of 23.2."]}, "run_times": {"this_property": ["r²SCAN single point with band energies, 10 runs (20 atoms, 96 k-points): from 23 s (bands at 36 k-points) to 2.3 min (bands at 665 k-points) on 16 vCPUs (AMD EPYC), summing to 11 min.", "BoltzTraP2, band interpolation and Boltzmann transport, 5 runs (20 atoms, 13 bands): from 2 s (36 irreducible k-points) to 11 s (1,330 irreducible k-points) on 4 vCPUs (AMD EPYC), summing to 21 s.", "Together these used 3.0 vCPU-hours."]}}